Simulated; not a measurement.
{"series": "Interstitials diffusing along the Σ5 (310)[001] symmetric tilt boundary of Al3Sc (L12)", "what_changes": "the moving element", "about": "These values are gathered from the members' own records, and the series may have further members that aren't given here. A pair of members is compared in the methods that have both. The methods disagree on it if two put it in opposite orders, each by more than any stated margin, and it's otherwise too close to tell if one is within that margin. Signs are counted likewise. A percentage is null where the mean size is within the margin. Agreement between methods doesn't show that they're right.", "quantities": [{"quantity": "migration barrier in the easiest direction, in eV", "methods_and_checks": ["r²SCAN forms and saddles in the DFT code, from a learned potential's search, with the other methods as single points on those structures, scaled to their own lattices. They're at 0 K, with one defect in a small periodic cell. Each migration barrier counts from the lowest state in its own cell, so a boundary that binds the mover can have a higher one than the crystal and still carry more. A migration barrier leaves out the cost of forming the defect. Antisites weren't sought beside a guest, while one of the host's own defects stands for any small group that was found with that atom less or more. Too few measurements could be compared to pass or fail our migration barriers in conducting compounds. The mean error of r²SCAN was 1.56 eV for 3 loosely measured activation energies of guests in films of TiN (205% of their size, with all of ours too high). Such measurements disagree widely, and a film may have open gaps between its grains."], "members": [{"member": "H as an interstitial", "r²SCAN": 0.31, "PBEsol": 0.32, "RPBE": 0.27}, {"member": "B as an interstitial", "r²SCAN": 0.91, "PBEsol": 0.82, "RPBE": 0.82}, {"member": "C as an interstitial", "r²SCAN": 1.36, "PBEsol": 1.21, "RPBE": 1.18}, {"member": "N as an interstitial", "r²SCAN": 1.15, "PBEsol": 0.98, "RPBE": 0.92}, {"member": "O as an interstitial", "r²SCAN": 0.67, "PBEsol": 0.64, "RPBE": 0.64}, {"member": "F as an interstitial", "note": "For F as an interstitial, at the boundary: its highest hop along [001] moves 3 atoms at once, by 6.3 Å in all, in a cell only 8.2 Å wide, so its barrier may depend on that width.", "r²SCAN": 0.83, "PBEsol": 0.69, "RPBE": 0.72}, {"member": "the Al interstitial", "r²SCAN": 0.02, "PBEsol": 0.02, "RPBE": 0.02}, {"member": "the Sc interstitial", "note": "At the boundary its lowest form is Al on Sc, Sc on Al, Sc on Al and what that has displaced, which in r²SCAN is 0.35 eV under the lowest listed one with no antisite. In the perfect crystal its lowest form is Sc on Al and what that has displaced, which in r²SCAN is 0.26 eV under the lowest listed one with no antisite. For the Sc interstitial, at the boundary: its lowest form has an atom on another element's site, and might come apart. For the Sc interstitial, at the boundary: its route along [001] passes a form with an atom on another element's site, and such routes weren't sought systematically.", "r²SCAN": 1.84, "PBEsol": 1.79, "RPBE": 1.86}], "agreement": {"margin": 0.05, "all methods": {"on_each_member's_sign": {"agree": 7, "disagree": 0, "too_close_to_tell": 1}, "on_each_pair's_order": {"agree": 27, "disagree": 0, "too_close_to_tell": 1}}, "PBEsol against r²SCAN": {"on_each_member's_sign": {"agree": 7, "disagree": 0, "too_close_to_tell": 1}, "on_each_pair's_order": {"agree": 27, "disagree": 0, "too_close_to_tell": 1}, "mean_difference": -0.0775, "mean_absolute_difference_as_percent_of_the_mean_size": 9.0, "mean_absolute_difference_in_changes_between_members_as_percent_of_their_mean_size": 12.2}, "RPBE against r²SCAN": {"on_each_member's_sign": {"agree": 7, "disagree": 0, "too_close_to_tell": 1}, "on_each_pair's_order": {"agree": 28, "disagree": 0}, "mean_difference": -0.0825, "mean_absolute_difference_as_percent_of_the_mean_size": 9.9, "mean_absolute_difference_in_changes_between_members_as_percent_of_their_mean_size": 15.1}}}, {"quantity": "segregation energy of the lowest state, in eV (negative where it's bound)", "methods_and_checks": ["r²SCAN forms and saddles in the DFT code, from a learned potential's search, with the other methods as single points on those structures, scaled to their own lattices. They're at 0 K, with one defect in a small periodic cell. Each migration barrier counts from the lowest state in its own cell, so a boundary that binds the mover can have a higher one than the crystal and still carry more. A migration barrier leaves out the cost of forming the defect. Antisites weren't sought beside a guest, while one of the host's own defects stands for any small group that was found with that atom less or more. Too few measurements could be compared to pass or fail our migration barriers in conducting compounds. The mean error of r²SCAN was 1.56 eV for 3 loosely measured activation energies of guests in films of TiN (205% of their size, with all of ours too high). Such measurements disagree widely, and a film may have open gaps between its grains."], "members": [{"member": "H as an interstitial", "r²SCAN": -0.74, "PBEsol": -0.71, "RPBE": -0.67}, {"member": "B as an interstitial", "r²SCAN": -1.05, "PBEsol": -1.01, "RPBE": -0.92}, {"member": "C as an interstitial", "r²SCAN": -0.86, "PBEsol": -0.81, "RPBE": -0.74}, {"member": "N as an interstitial", "r²SCAN": -1.17, "PBEsol": -1.01, "RPBE": -1.02}, {"member": "O as an interstitial", "r²SCAN": -0.93, "PBEsol": -0.85, "RPBE": -0.81}, {"member": "F as an interstitial", "note": "For F as an interstitial, at the boundary: its highest hop along [001] moves 3 atoms at once, by 6.3 Å in all, in a cell only 8.2 Å wide, so its barrier may depend on that width.", "r²SCAN": -1.45, "PBEsol": -1.28, "RPBE": -1.29}, {"member": "the Al interstitial", "r²SCAN": -2.32, "PBEsol": -2.41, "RPBE": -2.12}, {"member": "the Sc interstitial", "note": "At the boundary its lowest form is Al on Sc, Sc on Al, Sc on Al and what that has displaced, which in r²SCAN is 0.35 eV under the lowest listed one with no antisite. In the perfect crystal its lowest form is Sc on Al and what that has displaced, which in r²SCAN is 0.26 eV under the lowest listed one with no antisite. For the Sc interstitial, at the boundary: its lowest form has an atom on another element's site, and might come apart. For the Sc interstitial, at the boundary: its route along [001] passes a form with an atom on another element's site, and such routes weren't sought systematically. For the Sc interstitial, in the perfect crystal: its lowest form has an atom on another element's site, and might come apart. For the Sc interstitial, in the perfect crystal: its route in any direction passes a form with an atom on another element's site, and such routes weren't sought systematically.", "r²SCAN": -3.22, "PBEsol": -3.47, "RPBE": -3.1}], "agreement": {"margin": 0.05, "all methods": {"on_each_member's_sign": {"agree": 8, "disagree": 0}, "on_each_pair's_order": {"agree": 26, "disagree": 0, "too_close_to_tell": 2}}, "PBEsol against r²SCAN": {"on_each_member's_sign": {"agree": 8, "disagree": 0}, "on_each_pair's_order": {"agree": 26, "disagree": 0, "too_close_to_tell": 2}, "mean_difference": 0.0237, "mean_absolute_difference_as_percent_of_the_mean_size": 7.4, "mean_absolute_difference_in_changes_between_members_as_percent_of_their_mean_size": 16.5}, "RPBE against r²SCAN": {"on_each_member's_sign": {"agree": 8, "disagree": 0}, "on_each_pair's_order": {"agree": 28, "disagree": 0}, "mean_difference": 0.134, "mean_absolute_difference_as_percent_of_the_mean_size": 9.1, "mean_absolute_difference_in_changes_between_members_as_percent_of_their_mean_size": 4.6}}}, {"quantity": "migration barrier in the easiest direction less the perfect crystal's, in eV", "methods_and_checks": ["r²SCAN forms and saddles in the DFT code, from a learned potential's search, with the other methods as single points on those structures, scaled to their own lattices. They're at 0 K, with one defect in a small periodic cell. Each migration barrier counts from the lowest state in its own cell, so a boundary that binds the mover can have a higher one than the crystal and still carry more. A migration barrier leaves out the cost of forming the defect. Antisites weren't sought beside a guest, while one of the host's own defects stands for any small group that was found with that atom less or more. Too few measurements could be compared to pass or fail our migration barriers in conducting compounds. The mean error of r²SCAN was 1.56 eV for 3 loosely measured activation energies of guests in films of TiN (205% of their size, with all of ours too high). Such measurements disagree widely, and a film may have open gaps between its grains."], "members": [{"member": "H as an interstitial", "r²SCAN": 0.16, "PBEsol": 0.12, "RPBE": 0.13}, {"member": "B as an interstitial", "r²SCAN": -0.82, "PBEsol": -0.82, "RPBE": -0.75}, {"member": "C as an interstitial", "r²SCAN": -0.62, "PBEsol": -0.69, "RPBE": -0.57}, {"member": "N as an interstitial", "r²SCAN": 0.09, "PBEsol": -0.12, "RPBE": 0.02}, {"member": "O as an interstitial", "r²SCAN": 0.08, "PBEsol": 0.21, "RPBE": 0.12}, {"member": "F as an interstitial", "note": "For F as an interstitial, at the boundary: its highest hop along [001] moves 3 atoms at once, by 6.3 Å in all, in a cell only 8.2 Å wide, so its barrier may depend on that width.", "r²SCAN": 0.24, "PBEsol": 0.18, "RPBE": 0.22}, {"member": "the Al interstitial", "r²SCAN": -0.05, "PBEsol": -0.02, "RPBE": -0.03}, {"member": "the Sc interstitial", "note": "At the boundary its lowest form is Al on Sc, Sc on Al, Sc on Al and what that has displaced, which in r²SCAN is 0.35 eV under the lowest listed one with no antisite. In the perfect crystal its lowest form is Sc on Al and what that has displaced, which in r²SCAN is 0.26 eV under the lowest listed one with no antisite. For the Sc interstitial, at the boundary: its lowest form has an atom on another element's site, and might come apart. For the Sc interstitial, at the boundary: its route along [001] passes a form with an atom on another element's site, and such routes weren't sought systematically. For the Sc interstitial, in the perfect crystal: its lowest form has an atom on another element's site, and might come apart. For the Sc interstitial, in the perfect crystal: its route in any direction passes a form with an atom on another element's site, and such routes weren't sought systematically.", "r²SCAN": 1.04, "PBEsol": 0.98, "RPBE": 1.07}], "agreement": {"margin": 0.05, "all methods": {"on_each_member's_sign": {"agree": 6, "disagree": 1, "too_close_to_tell": 1}, "on_each_pair's_order": {"agree": 24, "disagree": 2, "too_close_to_tell": 2}}, "PBEsol against r²SCAN": {"on_each_member's_sign": {"agree": 6, "disagree": 1, "too_close_to_tell": 1}, "on_each_pair's_order": {"agree": 24, "disagree": 2, "too_close_to_tell": 2}, "mean_difference": -0.035, "mean_absolute_difference_as_percent_of_the_mean_size": 19.4, "mean_absolute_difference_in_changes_between_members_as_percent_of_their_mean_size": 17.1}, "RPBE against r²SCAN": {"on_each_member's_sign": {"agree": 6, "disagree": 0, "too_close_to_tell": 2}, "on_each_pair's_order": {"agree": 25, "disagree": 0, "too_close_to_tell": 3}, "mean_difference": 0.0113, "mean_absolute_difference_as_percent_of_the_mean_size": 10.6, "mean_absolute_difference_in_changes_between_members_as_percent_of_their_mean_size": 8.7}}}, {"quantity": "activation energy of that mover's dilute flux in the easiest direction less the perfect crystal's, in eV (with the segregation energy counted)", "methods_and_checks": ["r²SCAN forms and saddles in the DFT code, from a learned potential's search, with the other methods as single points on those structures, scaled to their own lattices. They're at 0 K, with one defect in a small periodic cell. Each migration barrier counts from the lowest state in its own cell, so a boundary that binds the mover can have a higher one than the crystal and still carry more. A migration barrier leaves out the cost of forming the defect. Antisites weren't sought beside a guest, while one of the host's own defects stands for any small group that was found with that atom less or more. Too few measurements could be compared to pass or fail our migration barriers in conducting compounds. The mean error of r²SCAN was 1.56 eV for 3 loosely measured activation energies of guests in films of TiN (205% of their size, with all of ours too high). Such measurements disagree widely, and a film may have open gaps between its grains."], "members": [{"member": "H as an interstitial", "r²SCAN": -0.58, "PBEsol": -0.59, "RPBE": -0.54}, {"member": "B as an interstitial", "r²SCAN": -1.87, "PBEsol": -1.83, "RPBE": -1.67}, {"member": "C as an interstitial", "r²SCAN": -1.48, "PBEsol": -1.51, "RPBE": -1.32}, {"member": "N as an interstitial", "r²SCAN": -1.09, "PBEsol": -1.13, "RPBE": -1.0}, {"member": "O as an interstitial", "r²SCAN": -0.86, "PBEsol": -0.64, "RPBE": -0.69}, {"member": "F as an interstitial", "note": "For F as an interstitial, at the boundary: its highest hop along [001] moves 3 atoms at once, by 6.3 Å in all, in a cell only 8.2 Å wide, so its barrier may depend on that width.", "r²SCAN": -1.21, "PBEsol": -1.09, "RPBE": -1.07}, {"member": "the Al interstitial", "r²SCAN": -2.37, "PBEsol": -2.42, "RPBE": -2.16}, {"member": "the Sc interstitial", "note": "At the boundary its lowest form is Al on Sc, Sc on Al, Sc on Al and what that has displaced, which in r²SCAN is 0.35 eV under the lowest listed one with no antisite. In the perfect crystal its lowest form is Sc on Al and what that has displaced, which in r²SCAN is 0.26 eV under the lowest listed one with no antisite. For the Sc interstitial, at the boundary: its lowest form has an atom on another element's site, and might come apart. For the Sc interstitial, at the boundary: its route along [001] passes a form with an atom on another element's site, and such routes weren't sought systematically. For the Sc interstitial, in the perfect crystal: its lowest form has an atom on another element's site, and might come apart. For the Sc interstitial, in the perfect crystal: its route in any direction passes a form with an atom on another element's site, and such routes weren't sought systematically.", "r²SCAN": -2.17, "PBEsol": -2.49, "RPBE": -2.03}], "agreement": {"margin": 0.05, "all methods": {"on_each_member's_sign": {"agree": 8, "disagree": 0}, "on_each_pair's_order": {"agree": 25, "disagree": 1, "too_close_to_tell": 2}}, "PBEsol against r²SCAN": {"on_each_member's_sign": {"agree": 8, "disagree": 0}, "on_each_pair's_order": {"agree": 25, "disagree": 1, "too_close_to_tell": 2}, "mean_difference": -0.00875, "mean_absolute_difference_as_percent_of_the_mean_size": 7.1, "mean_absolute_difference_in_changes_between_members_as_percent_of_their_mean_size": 22.5}, "RPBE against r²SCAN": {"on_each_member's_sign": {"agree": 8, "disagree": 0}, "on_each_pair's_order": {"agree": 28, "disagree": 0}, "mean_difference": 0.144, "mean_absolute_difference_as_percent_of_the_mean_size": 9.9, "mean_absolute_difference_in_changes_between_members_as_percent_of_their_mean_size": 8.5}}}]}